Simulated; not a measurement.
{"material": "R-3m Ge₄As₂Te₇(0001) on P-1 In₄Sn₃O₁₂(001)", "family": "junctions of semiconductors and insulators", "design": {"substrate": "In4Sn3O12", "film": "Ge4As2Te7", "fit": 1}, "method": "One abrupt interface between two stoichiometric slabs in vacuum, at 0 K, with the film strained to the substrate. Indices are on the axes of each space group's standard setting. Each crystal was relaxed beforehand in r²SCAN+rVV10 in VASP. The learned potential PET-MAD ranked its faces and endings, and with D3 chose the arrangement, and but for magnetic metals and some other magnets set the film's thinning and inner displacements and each slab's far face, which DFT holds as they are. r²SCAN+rVV10 in our DFT code (PAW, 480 eV, dipole correction) relaxed up to 6 Å on each side of the interface, and the same atoms of each slab alone, for up to three pairs of endings. The values are those of the pair with the highest work of separation less the cost of its two cuts, which is the potential's less what the bare slabs gain in DFT. Band edges are those of the unstrained bulk crystals in HSE06, plus any spin–orbit shift, lined up by the atoms' potentials in each slab's middle, and followed to the interface along any field there. The spin–orbit shifts of Ge₄As₂Te₇ are HSE06's own, on that build. They're how far the whole zone's edges move, against the mean potential, when the coupling is turned on. The spin–orbit shifts of In₄Sn₃O₁₂ are from r²SCAN in VASP. A bare slab's levels follow its field only until a band edge reaches the Fermi level, but the dipole follows it all the way, as the joined cell's levels do.", "check_against_measurements": {"summary": "The valence offsets were compared with published measurements on 103 pairs, whatever face was measured, and the conduction offsets on 40, many of them derived from measured gaps. They were 0.91 and 0.93 eV off (root mean square). Half of the valence offsets were within 0.38 eV, but 19 missed by over 1 eV, and the worst by 3.9 eV. Sorted afterwards, those with a face that is said to be made neutral by a partly filled plane, or with a warning of a field, did no better than predicting no change, and those with a gap of over 6 eV were about 1.2 eV off. The work and the dipole are unchecked. About a fifth of the library was added after this comparison: most of its magnets, ordered alloys and semimetals, every crystal of over 24 atoms, and those with Pr, Nd or a noble gas.", "properties": {"valence offset": {"bar": "missed, with a mean error in a change of 0.92 eV, against a bar of 0.35 and 1.76 for predicting no change", "least_change_taken_as_resolved": "0.95 eV"}, "conduction offset": {"bar": "missed, with a mean error in a change of 0.70 eV, against a bar of 0.35 and 1.42 for predicting no change", "least_change_taken_as_resolved": "0.95 eV"}}}, "known_limit": "Our DFT code often warns that a k-mesh, which is shifted off Γ, lacks the crystal's symmetry. For 107 bulk crystals with that warning, the HSE06 gaps were within 0.1 eV of VASP's. Its effect on the slabs is untested.", "warnings": ["Only those faces of In₄Sn₃O₁₂ that have small cells were tried, so it may have one of lower energy.", "In₄Sn₃O₁₂ is an ordered cell, which stands for a crystal whose mixed atoms are usually disordered.", "Nothing tests how far the two crystals would react in time, or whether this interface could be grown. Other faces, endings or oxygen contents can give very different values."], "caution": "Some of these results are doubtful; see the notes after them.", "substrate": {"formula": "In4Sn3O12", "space_group": "P-1", "lattice_lengths_A": [6.178, 6.266, 12.492], "face": "(001)", "cells_in_the_ending": 1, "outer_planes_before_relaxing": "SnO₂, InO at 0.6 Å, O at 1.4 Å, InO at 1.9 Å", "on_the_relaxed_bare_face": "each element's outermost atom lies at a depth of 0.0 Å for O, 0.5 Å for Sn and 1.0 Å for In", "hse06_gap_eV": 2.77, "r2scan_rvv10_gap_without_spin_orbit_coupling_eV": 1.78, "spin_orbit_coupling_included": true, "bare_ionisation_energy_eV": 8.16, "bare_electron_affinity_eV": 5.39}, "film": {"formula": "Ge4As2Te7", "space_group": "R-3m", "lattice_lengths_A": [4.142, 4.142, 70.963], "face": "(0001)", "cells_in_the_ending": 1, "outer_planes_before_relaxing": "Te, As at 1.5 Å", "on_the_relaxed_bare_face": "each element's outermost atom lies at a depth of 0.0 Å for Te, 1.6 Å for As and 5.1 Å for Ge", "note": "The lattice lengths are the unstrained crystal's, and the bare levels the strained film's.", "hse06_gap_eV": 0.12, "r2scan_rvv10_gap_without_spin_orbit_coupling_eV": 0.11, "spin_orbit_coupling_included": true, "bare_ionisation_energy_eV": 4.4, "bare_electron_affinity_eV": 4.28}, "fit": "8 cells of Ge₄As₂Te₇(0001) on 3 of In₄Sn₃O₁₂(001), with [1-210] along [110], in 114.6 Å² and 332 atoms; the film is strained by −0.6% and −3.0% in the plane and +2.0% along its normal", "values": {"valence_offset_eV": 3.06, "conduction_offset_eV": 0.41, "work_of_separation_J_per_m2": 0.44, "shortest_distance_across_A": 2.66, "interface_dipole_eV": -0.73, "alignment": "a broken gap (type III), with the lower conduction edge in In₄Sn₃O₁₂ and the higher valence edge in Ge₄As₂Te₇"}, "standard_errors": {"work_of_separation_J_per_m2": 0.03, "valence_offset_eV": 0.21, "conduction_offset_eV": 0.21, "interface_dipole_eV": 0.23, "shortest_distance_across_A": 0.11}, "definitions": {"valence_offset_eV": "The film's valence edge less the substrate's.", "conduction_offset_eV": "The film's conduction edge less the substrate's.", "work_of_separation_J_per_m2": "The energy to part the interface into two relaxed slabs, with the film still strained.", "shortest_distance_across_A": "The shortest distance between an atom of the substrate and one of the film.", "interface_dipole_eV": "How far joining raises the film's levels against the substrate's, from where a common vacuum level puts them.", "standard_errors": "Rough allowances for tied endings, a field in a slab, charge in r²SCAN's bands or a semimetal's gap on the k-mesh. They aren't statistical, and leave out the method's own error."}, "search": ["the learned potential PET-MAD, with D3's dispersion, relaxed 48 placings of 3 pairs of endings, and has a work of separation of 0.44 J/m² for this one", "In₄Sn₃O₁₂ ends, before relaxing and in one cell of its face, in SnO₂, InO at 0.6 Å, O at 1.4 Å, InO at 1.9 Å", "Ge₄As₂Te₇ ends, before relaxing and in one cell of its face, in Te, As at 1.5 Å"], "other_endings": ["in the same DFT with In₄Sn₃O₁₂ ending in InO, O at 0.5 Å, SnO at 1.3 Å, InO₂ at 1.9 Å (the cut goes through a plane of InO₂, and leaves it partly filled, with InO), which ranks 0.05 J/m² behind: valence offset +3.16 eV, conduction offset +0.50 eV and work of separation 0.51 J/m², with a bare ionisation energy of 8.50 eV for In₄Sn₃O₁₂ and Te–O nearest across (its joined cell's furthest atom, of O, moved 0.65 Å; less sure, for a field in a slab and charge in r²SCAN's own bands)", "in the same DFT with In₄Sn₃O₁₂ ending in InO₂, SnO at 0.7 Å, O at 1.5 Å, InO at 1.9 Å, which ranks 0.08 J/m² behind: valence offset +3.14 eV, conduction offset +0.49 eV and work of separation 0.49 J/m², with a bare ionisation energy of 8.26 eV for In₄Sn₃O₁₂ and Te–O nearest across (its joined cell's furthest atom, of Sn, moved 0.57 Å; less sure, for a field in a slab and charge in r²SCAN's own bands)", "another pair of endings ties with the first, in this ranking or in the potential's alone, so its values could have come first"], "bonding": "shortest distance across 2.66 Å (Te–O, the film's atom first); contacts within 1.17 times their covalent radii and 0.7 Å of both atoms' shortest: Te–Sn 1.7 per nm² at 3.15–3.20 Å", "structure": {"cell_A": [[5.167, 6.184, 0.0], [-13.366, 6.184, 0.0], [0.0, 0.0, 60.48]], "symbols": "O O Sn O In O In O O Sn O O In O O Sn In O O O O In Sn O O In O O Sn O O In O In O Sn O O O O Sn O In O In O O Sn O O In O O Sn In O O O O In Sn O O In O O Sn O O In O In O Sn O O O O Sn O In O In O O Sn O O In O O Sn In O O O O In Sn O O In O O Sn O O In O In O Sn O O O O Sn O In O In O O Sn O O In O O Sn In O O O O In Sn O O In O O Sn O O In O In O Sn O O O O Sn O In O In O O Sn O O In O O Sn In O O O O In Sn O O In O O Sn O O In O In O Sn O O O O Sn O In O In O O Sn O O In O O Sn In O O O O In Sn O O In O O Sn O O In O In O Sn O O Te As Te Ge Te Ge Te Ge Te Ge Te As Te Te As Te Ge Te Ge Te Ge Te Ge Te As Te Te As Te Ge Te Ge Te Ge Te Ge Te As Te Te As Te Ge Te Ge Te Ge Te Ge Te As Te Te As Te Ge Te Ge Te Ge Te Ge Te As Te Te As Te Ge Te Ge Te Ge Te Ge Te As Te Te As Te Ge Te Ge Te Ge Te Ge Te As Te Te As Te Ge Te Ge Te Ge Te Ge Te As Te", "substrate_atoms": 228, "positions_from_the_learned_potential_A": [[-4.3, 7.82, 6.96], [-6.97, 6.44, 6.82], [-2.45, 7.24, 7.36], [-2.19, 9.36, 7.56], [-4.25, 9.74, 7.86], [-9.76, 5.56, 8.17], [-5.6, 6.72, 8.4], [-5.78, 8.86, 8.96], [-1.89, 7.4, 9.33], [-7.64, 9.4, 9.49], [-7.39, 11.39, 9.73], [-3.47, 9.8, 10.05], [-8.94, 5.78, 10.31], [-4.55, 7.0, 10.49], [-6.86, 9.2, 11.38], [-4.8, 8.83, 11.37], [-11.96, 5.58, 11.81], [-10.05, 4.69, 12.02], [-1.66, 6.21, 12.02], [-5.54, 7.51, 12.92], [-3.33, 9.03, 12.92], [-1.44, 8.13, 13.1], [-8.59, 4.86, 13.58], [-7.51, 10.79, 13.63], [-2.72, 6.71, 14.39], [-4.57, 7.95, 14.71], [-4.76, 10.16, 14.89], [-6.92, 8.52, 15.14], [-6.7, 10.53, 15.52], [-5.32, 6.32, 15.96], [-7.59, 4.83, 16.03], [-1.69, 6.97, 16.29], [-3.55, 8.16, 16.61], [-3.77, 10.1, 17.38], [-5.95, 10.27, 17.44], [-4.7, 6.85, 17.89], [-6.71, 7.51, 17.99], [-9.05, 6.0, 18.03], [-7.41, 3.95, 18.98], [-4.58, 8.62, 19.03], [-6.59, 9.29, 19.13], [-11.52, 5.86, 19.58], [-7.52, 6.03, 19.64], [-1.57, 7.97, 20.41], [-3.43, 9.17, 20.72], [-8.87, 5.13, 20.99], [-5.98, 9.81, 21.06], [-10.77, 5.61, 21.5], [-4.37, 7.62, 21.88], [-12.71, 5.98, 22.12], [-6.73, 8.18, 22.31], [-2.39, 9.42, 22.63], [-9.96, 5.34, 23.38], [-7.87, 5.09, 23.44], [-3.68, 8.0, 23.92], [-1.79, 7.1, 24.1], [-5.76, 8.62, 24.1], [-3.46, 9.94, 24.99], [-7.42, 11.42, 25.02], [-5.5, 10.56, 25.2], [-6.51, 7.31, 25.62], [-4.44, 6.95, 25.68], [-6.72, 9.11, 26.55], [-7.51, 4.18, 26.71], [-1.63, 6.35, 27.0], [-10.05, 4.75, 27.3], [-3.64, 6.73, 27.55], [-3.24, 8.74, 27.71], [-5.46, 7.26, 28.21], [-5.67, 9.4, 28.59], [-7.69, 10.56, 28.82], [-7.06, 6.41, 29.18], [-2.88, 6.79, 29.49], [-2.64, 8.91, 29.65], [-4.33, 9.63, 30.25], [-7.02, 8.35, 30.08], [-10.48, 7.82, 6.96], [-13.15, 6.44, 6.82], [-8.62, 7.24, 7.36], [-8.36, 9.36, 7.56], [2.94, 3.55, 7.86], [2.59, 5.56, 8.17], [-11.78, 6.72, 8.4], [1.41, 2.68, 8.96], [-8.06, 7.4, 9.33], [-0.46, 3.22, 9.49], [-0.2, 5.2, 9.73], [-9.65, 9.8, 10.05], [3.41, 5.78, 10.31], [-10.73, 7.0, 10.49], [0.32, 3.02, 11.38], [-10.97, 8.83, 11.37], [0.4, 5.58, 11.81], [2.31, 4.69, 12.02], [-7.84, 6.21, 12.02], [-11.72, 7.51, 12.92], [-9.51, 9.03, 12.92], [-7.62, 8.13, 13.1], [3.76, 4.86, 13.58], [-0.33, 4.61, 13.63], [-8.9, 6.71, 14.39], [-10.74, 7.95, 14.71], [2.43, 3.97, 14.89], [0.27, 2.34, 15.14], [0.49, 4.35, 15.52], [-11.49, 6.32, 15.96], [-8.61, 11.01, 16.03], [-7.87, 6.97, 16.29], [-9.73, 8.16, 16.61], [-9.95, 10.1, 17.38], [1.24, 4.09, 17.44], [-10.88, 6.85, 17.89], [0.48, 1.33, 17.99], [3.3, 6.0, 18.03], [-8.42, 10.14, 18.98], [-10.76, 8.62, 19.03], [0.6, 3.1, 19.13], [0.83, 5.86, 19.58], [4.83, 6.03, 19.64], [-7.74, 7.97, 20.41], [-9.6, 9.17, 20.72], [3.49, 5.13, 20.99], [1.21, 3.63, 21.06], [1.58, 5.61, 21.5], [-10.55, 7.62, 21.88], [-0.35, 5.98, 22.12], [0.46, 2.0, 22.31], [-8.57, 9.42, 22.63], [2.4, 5.34, 23.38], [-8.88, 11.27, 23.44], [-9.85, 8.0, 23.92], [-7.96, 7.1, 24.1], [1.43, 2.44, 24.1], [-9.63, 9.94, 24.98], [-0.24, 5.25, 25.02], [1.68, 4.37, 25.18], [0.69, 1.12, 25.63], [-10.6, 6.93, 25.64], [0.44, 2.94, 26.53], [-8.52, 10.36, 26.69], [-7.8, 6.35, 27.0], [2.29, 4.76, 27.26], [-9.82, 6.73, 27.52], [-9.42, 8.74, 27.67], [-11.67, 7.26, 28.07], [1.51, 3.23, 28.52], [-0.52, 4.38, 28.85], [-13.15, 6.38, 29.21], [-9.13, 6.82, 29.48], [-8.86, 8.94, 29.62], [2.84, 3.62, 30.11], [0.28, 2.14, 30.06], [-3.29, 1.64, 6.96], [-0.79, 6.44, 6.82], [-1.44, 1.06, 7.36], [-1.18, 3.17, 7.56], [-3.24, 3.55, 7.86], [-3.58, 5.56, 8.17], [0.57, 6.72, 8.4], [-4.77, 2.68, 8.96], [-0.88, 1.22, 9.33], [-6.63, 3.22, 9.49], [-6.38, 5.2, 9.73], [-2.46, 3.62, 10.05], [-2.76, 5.78, 10.31], [1.63, 7.0, 10.49], [-5.85, 3.02, 11.38], [-3.78, 2.65, 11.37], [-5.78, 5.58, 11.81], [-3.87, 4.69, 12.02], [4.52, 6.21, 12.02], [0.64, 7.51, 12.92], [-2.32, 2.85, 12.92], [-0.43, 1.95, 13.1], [-2.41, 4.86, 13.58], [-6.5, 4.61, 13.63], [3.46, 6.71, 14.39], [-3.55, 1.77, 14.71], [-3.75, 3.97, 14.89], [-0.74, 8.52, 15.14], [-5.68, 4.35, 15.52], [0.86, 6.32, 15.96], [-1.42, 4.83, 16.03], [-0.68, 0.78, 16.29], [-2.54, 1.98, 16.61], [-2.76, 3.92, 17.38], [-4.93, 4.09, 17.44], [1.47, 6.85, 17.89], [-0.53, 7.51, 17.99], [-2.87, 6.0, 18.03], [-1.23, 3.95, 18.98], [-3.57, 2.44, 19.03], [-5.58, 3.1, 19.13], [-5.35, 5.86, 19.58], [-1.34, 6.03, 19.64], [-0.55, 1.79, 20.41], [-2.42, 2.99, 20.72], [-2.69, 5.13, 20.99], [-4.97, 3.63, 21.06], [-4.6, 5.61, 21.5], [1.81, 7.62, 21.88], [-6.53, 5.98, 22.12], [-0.55, 8.18, 22.31], [-1.38, 3.24, 22.63], [-3.78, 5.34, 23.38], [-1.69, 5.09, 23.44], [-2.66, 1.82, 23.92], [-0.78, 0.92, 24.1], [-4.74, 2.44, 24.1], [-2.45, 3.76, 24.99], [-6.42, 5.24, 25.02], [-4.5, 4.37, 25.19], [-0.32, 7.3, 25.62], [1.75, 6.97, 25.67], [-5.71, 2.93, 26.55], [-1.35, 4.18, 26.7], [4.56, 6.35, 26.99], [-3.89, 4.75, 27.31], [2.57, 6.73, 27.53], [-2.25, 2.58, 27.74], [0.73, 7.24, 28.15], [-4.62, 3.2, 28.56], [-6.72, 4.4, 28.86], [-0.84, 6.4, 29.14], [3.32, 6.8, 29.48], [-1.59, 2.72, 29.67], [-3.3, 3.43, 30.26], [-0.76, 8.36, 30.04], [-9.69, 8.91, 53.66], [-5.23, 10.36, 52.08], [-10.11, 6.59, 50.21], [-12.25, 5.75, 48.53], [-5.37, 10.47, 46.69], [-10.07, 6.52, 44.96], [-12.34, 5.84, 43.15], [-5.3, 10.39, 41.37], [-10.16, 6.61, 39.6], [-8.27, 4.97, 37.8], [-5.37, 10.46, 36.16], [-10.02, 6.54, 34.24], [-5.71, 8.09, 32.67], [-8.28, 5.05, 53.66], [-3.83, 6.5, 52.08], [-3.54, 8.91, 50.21], [-5.68, 8.07, 48.53], [-3.97, 6.61, 46.69], [-3.5, 8.84, 44.96], [-5.77, 8.15, 43.15], [-3.89, 6.52, 41.37], [-3.59, 8.93, 39.6], [-1.7, 7.29, 37.8], [-3.97, 6.62, 36.17], [-3.61, 8.77, 34.29], [-4.47, 4.29, 32.49], [-12.27, 5.82, 53.66], [-7.82, 7.27, 52.08], [-7.53, 9.68, 50.21], [-9.67, 8.84, 48.53], [-7.95, 7.38, 46.69], [-7.48, 9.62, 44.96], [-9.76, 8.93, 43.15], [-7.88, 7.29, 41.37], [-7.58, 9.7, 39.6], [-5.69, 8.07, 37.8], [-8.0, 7.38, 36.12], [-7.51, 9.56, 34.2], [-8.3, 5.08, 32.66], [-5.7, 8.14, 53.66], [-6.41, 3.41, 52.08], [-6.12, 5.82, 50.21], [-8.26, 4.98, 48.53], [-6.55, 3.52, 46.69], [-6.08, 5.75, 44.96], [-8.35, 5.06, 43.15], [-6.48, 3.43, 41.37], [-6.17, 5.84, 39.6], [-4.29, 4.2, 37.8], [-6.54, 3.51, 36.18], [-6.1, 5.71, 34.16], [-1.89, 7.34, 32.74], [-4.29, 4.28, 53.66], [0.16, 5.72, 52.08], [0.45, 8.14, 50.21], [-1.69, 7.29, 48.53], [0.02, 5.84, 46.69], [0.49, 8.07, 44.96], [-1.78, 7.38, 43.15], [0.09, 5.75, 41.37], [0.4, 8.15, 39.6], [2.29, 6.52, 37.8], [-0.0, 5.81, 36.05], [0.42, 8.09, 34.15], [-0.49, 3.56, 32.65], [-1.71, 7.37, 53.66], [-2.43, 2.63, 52.08], [-2.13, 5.05, 50.21], [-4.28, 4.2, 48.53], [-2.56, 2.75, 46.69], [-2.09, 4.98, 44.96], [-4.37, 4.29, 43.15], [-2.49, 2.66, 41.37], [-2.19, 5.06, 39.6], [-0.3, 3.43, 37.8], [-2.59, 2.71, 36.11], [-2.23, 4.94, 34.19], [2.08, 6.58, 32.58], [-0.31, 3.5, 53.66], [-9.22, 11.14, 52.08], [-0.73, 1.18, 50.21], [2.29, 6.52, 48.53], [4.01, 5.06, 46.69], [-0.69, 1.11, 44.96], [2.2, 6.61, 43.15], [4.08, 4.97, 41.37], [-0.78, 1.2, 39.6], [-12.26, 5.75, 37.8], [3.97, 5.05, 36.04], [-0.71, 1.12, 34.14], [-9.74, 8.85, 32.74], [2.28, 6.6, 53.66], [-11.8, 8.04, 52.08], [1.85, 4.27, 50.21], [-0.29, 3.43, 48.53], [1.42, 1.97, 46.69], [1.89, 4.21, 44.96], [-0.38, 3.52, 43.15], [1.5, 1.88, 41.37], [1.8, 4.29, 39.6], [-9.68, 8.84, 37.8], [1.38, 1.94, 36.06], [1.85, 4.34, 34.22], [-12.38, 5.79, 32.6]], "relaxed_positions_A": [[-4.3, 7.82, 6.96], [-6.97, 6.44, 6.82], [-2.45, 7.24, 7.36], [-2.19, 9.36, 7.56], [-4.25, 9.74, 7.86], [-9.76, 5.56, 8.17], [-5.6, 6.72, 8.4], [-5.78, 8.86, 8.96], [-1.89, 7.4, 9.33], [-7.64, 9.4, 9.49], [-7.39, 11.39, 9.73], [-3.47, 9.8, 10.05], [-8.94, 5.78, 10.31], [-4.55, 7.0, 10.49], [-6.86, 9.2, 11.38], [-4.8, 8.83, 11.37], [-11.96, 5.58, 11.81], [-10.05, 4.69, 12.02], [-1.66, 6.21, 12.02], [-5.54, 7.51, 12.92], [-3.33, 9.03, 12.92], [-1.44, 8.13, 13.1], [-8.59, 4.86, 13.58], [-7.51, 10.79, 13.63], [-2.72, 6.71, 14.39], [-4.57, 7.95, 14.71], [-4.76, 10.16, 14.89], [-6.92, 8.52, 15.14], [-6.7, 10.53, 15.52], [-5.32, 6.32, 15.96], [-7.59, 4.83, 16.03], [-1.69, 6.97, 16.29], [-3.55, 8.16, 16.61], [-3.77, 10.1, 17.38], [-5.95, 10.27, 17.44], [-4.7, 6.85, 17.89], [-6.71, 7.51, 17.99], [-9.05, 6.0, 18.03], [-7.41, 3.95, 18.98], [-4.58, 8.62, 19.03], [-6.59, 9.29, 19.13], [-11.52, 5.86, 19.58], [-7.52, 6.03, 19.64], [-1.57, 7.97, 20.41], [-3.43, 9.17, 20.72], [-8.87, 5.13, 20.99], [-5.98, 9.81, 21.06], [-10.77, 5.61, 21.5], [-4.37, 7.62, 21.88], [-12.71, 5.98, 22.12], [-6.73, 8.18, 22.31], [-2.39, 9.42, 22.63], [-9.96, 5.34, 23.38], [-7.87, 5.09, 23.44], [-3.68, 8.0, 23.92], [-1.79, 7.1, 24.1], [-5.76, 8.62, 24.1], [-3.46, 9.94, 24.98], [-7.42, 11.42, 25.0], [-5.51, 10.55, 25.2], [-6.5, 7.3, 25.64], [-4.44, 6.94, 25.66], [-6.74, 9.12, 26.52], [-7.54, 4.17, 26.72], [-1.65, 6.34, 26.97], [-10.05, 4.74, 27.29], [-3.66, 6.72, 27.54], [-3.25, 8.72, 27.7], [-5.52, 7.24, 28.12], [-5.71, 9.39, 28.56], [-7.71, 10.55, 28.79], [-7.08, 6.39, 29.2], [-2.92, 6.78, 29.47], [-2.66, 8.89, 29.65], [-4.36, 9.63, 30.2], [-7.03, 8.33, 30.05], [-10.48, 7.82, 6.96], [-13.15, 6.44, 6.82], [-8.62, 7.24, 7.36], [-8.36, 9.36, 7.56], [2.94, 3.55, 7.86], [2.59, 5.56, 8.17], [-11.78, 6.72, 8.4], [1.41, 2.68, 8.96], [-8.06, 7.4, 9.33], [-0.46, 3.22, 9.49], [-0.2, 5.2, 9.73], [-9.65, 9.8, 10.05], [3.41, 5.78, 10.31], [-10.73, 7.0, 10.49], [0.32, 3.02, 11.38], [-10.97, 8.83, 11.37], [0.4, 5.58, 11.81], [2.31, 4.69, 12.02], [-7.84, 6.21, 12.02], [-11.72, 7.51, 12.92], [-9.51, 9.03, 12.92], [-7.62, 8.13, 13.1], [3.76, 4.86, 13.58], [-0.33, 4.61, 13.63], [-8.9, 6.71, 14.39], [-10.74, 7.95, 14.71], [2.43, 3.97, 14.89], [0.27, 2.34, 15.14], [0.49, 4.35, 15.52], [-11.49, 6.32, 15.96], [-8.61, 11.01, 16.03], [-7.87, 6.97, 16.29], [-9.73, 8.16, 16.61], [-9.95, 10.1, 17.38], [1.24, 4.09, 17.44], [-10.88, 6.85, 17.89], [0.48, 1.33, 17.99], [3.3, 6.0, 18.03], [-8.42, 10.14, 18.98], [-10.76, 8.62, 19.03], [0.6, 3.1, 19.13], [0.83, 5.86, 19.58], [4.83, 6.03, 19.64], [-7.74, 7.97, 20.41], [-9.6, 9.17, 20.72], [3.49, 5.13, 20.99], [1.21, 3.63, 21.06], [1.58, 5.61, 21.5], [-10.55, 7.62, 21.88], [-0.35, 5.98, 22.12], [0.46, 2.0, 22.31], [-8.57, 9.42, 22.63], [2.4, 5.34, 23.38], [-8.88, 11.27, 23.44], [-9.85, 8.0, 23.92], [-7.96, 7.1, 24.1], [1.43, 2.44, 24.1], [-9.64, 9.94, 24.97], [-0.24, 5.25, 25.0], [1.67, 4.37, 25.19], [0.7, 1.1, 25.67], [-10.6, 6.92, 25.62], [0.42, 2.95, 26.51], [-8.55, 10.37, 26.7], [-7.82, 6.35, 26.98], [2.28, 4.76, 27.25], [-9.84, 6.72, 27.52], [-9.44, 8.73, 27.67], [-11.72, 7.22, 28.0], [1.48, 3.22, 28.5], [-0.55, 4.38, 28.82], [-13.15, 6.36, 29.28], [-9.16, 6.81, 29.46], [-8.88, 8.93, 29.63], [2.82, 3.62, 30.07], [0.28, 2.16, 30.01], [-3.29, 1.64, 6.96], [-0.79, 6.44, 6.82], [-1.44, 1.06, 7.36], [-1.18, 3.17, 7.56], [-3.24, 3.55, 7.86], [-3.58, 5.56, 8.17], [0.57, 6.72, 8.4], [-4.77, 2.68, 8.96], [-0.88, 1.22, 9.33], [-6.63, 3.22, 9.49], [-6.38, 5.2, 9.73], [-2.46, 3.62, 10.05], [-2.76, 5.78, 10.31], [1.63, 7.0, 10.49], [-5.85, 3.02, 11.38], [-3.78, 2.65, 11.37], [-5.78, 5.58, 11.81], [-3.87, 4.69, 12.02], [4.52, 6.21, 12.02], [0.64, 7.51, 12.92], [-2.32, 2.85, 12.92], [-0.43, 1.95, 13.1], [-2.41, 4.86, 13.58], [-6.5, 4.61, 13.63], [3.46, 6.71, 14.39], [-3.55, 1.77, 14.71], [-3.75, 3.97, 14.89], [-0.74, 8.52, 15.14], [-5.68, 4.35, 15.52], [0.86, 6.32, 15.96], [-1.42, 4.83, 16.03], [-0.68, 0.78, 16.29], [-2.54, 1.98, 16.61], [-2.76, 3.92, 17.38], [-4.93, 4.09, 17.44], [1.47, 6.85, 17.89], [-0.53, 7.51, 17.99], [-2.87, 6.0, 18.03], [-1.23, 3.95, 18.98], [-3.57, 2.44, 19.03], [-5.58, 3.1, 19.13], [-5.35, 5.86, 19.58], [-1.34, 6.03, 19.64], [-0.55, 1.79, 20.41], [-2.42, 2.99, 20.72], [-2.69, 5.13, 20.99], [-4.97, 3.63, 21.06], [-4.6, 5.61, 21.5], [1.81, 7.62, 21.88], [-6.53, 5.98, 22.12], [-0.55, 8.18, 22.31], [-1.38, 3.24, 22.63], [-3.78, 5.34, 23.38], [-1.69, 5.09, 23.44], [-2.66, 1.82, 23.92], [-0.78, 0.92, 24.1], [-4.74, 2.44, 24.1], [-2.45, 3.76, 24.98], [-6.42, 5.24, 25.0], [-4.51, 4.37, 25.2], [-0.31, 7.29, 25.65], [1.76, 6.96, 25.65], [-5.74, 2.94, 26.53], [-1.37, 4.17, 26.71], [4.52, 6.34, 26.96], [-3.89, 4.75, 27.28], [2.56, 6.73, 27.54], [-2.26, 2.57, 27.74], [0.68, 7.23, 28.05], [-4.65, 3.19, 28.54], [-6.74, 4.39, 28.84], [-0.86, 6.39, 29.14], [3.31, 6.8, 29.48], [-1.61, 2.72, 29.7], [-3.35, 3.45, 30.2], [-0.78, 8.34, 30.0], [-9.67, 8.91, 53.64], [-5.22, 10.36, 52.07], [-10.1, 6.59, 50.19], [-12.24, 5.75, 48.51], [-5.36, 10.47, 46.67], [-10.05, 6.52, 44.95], [-12.33, 5.83, 43.13], [-5.28, 10.38, 41.35], [-10.15, 6.61, 39.59], [-8.26, 4.97, 37.78], [-5.38, 10.47, 36.13], [-9.95, 6.52, 34.18], [-5.71, 8.09, 32.67], [-8.27, 5.05, 53.64], [-3.82, 6.49, 52.07], [-3.52, 8.91, 50.19], [-5.67, 8.06, 48.51], [-3.95, 6.61, 46.67], [-3.48, 8.84, 44.95], [-5.76, 8.15, 43.13], [-3.88, 6.52, 41.35], [-3.58, 8.92, 39.59], [-1.69, 7.29, 37.78], [-3.99, 6.61, 36.13], [-3.58, 8.69, 34.31], [-4.48, 4.29, 32.46], [-12.26, 5.82, 53.64], [-7.8, 7.27, 52.07], [-7.51, 9.68, 50.19], [-9.65, 8.84, 48.51], [-7.94, 7.38, 46.67], [-7.47, 9.61, 44.95], [-9.74, 8.92, 43.13], [-7.87, 7.29, 41.35], [-7.56, 9.7, 39.59], [-5.68, 8.06, 37.78], [-8.0, 7.39, 36.03], [-7.45, 9.5, 34.18], [-8.29, 5.1, 32.58], [-5.68, 8.14, 53.64], [-6.4, 3.4, 52.07], [-6.11, 5.82, 50.19], [-8.25, 4.97, 48.51], [-6.54, 3.52, 46.67], [-6.07, 5.75, 44.95], [-8.34, 5.06, 43.13], [-6.46, 3.43, 41.35], [-6.16, 5.83, 39.59], [-4.27, 4.2, 37.78], [-6.54, 3.52, 36.14], [-6.11, 5.67, 34.11], [-1.9, 7.34, 32.71], [-4.28, 4.27, 53.64], [0.17, 5.72, 52.07], [0.46, 8.13, 50.19], [-1.68, 7.29, 48.51], [0.04, 5.83, 46.67], [0.5, 8.07, 44.95], [-1.77, 7.38, 43.13], [0.11, 5.74, 41.35], [0.41, 8.15, 39.59], [2.3, 6.52, 37.78], [-0.01, 5.82, 36.02], [0.45, 8.01, 34.13], [-0.53, 3.57, 32.54], [-1.7, 7.36, 53.64], [-2.41, 2.63, 52.07], [-2.12, 5.04, 50.19], [-4.26, 4.2, 48.51], [-2.55, 2.74, 46.67], [-2.08, 4.97, 44.95], [-4.35, 4.29, 43.13], [-2.48, 2.65, 41.35], [-2.17, 5.06, 39.59], [-0.28, 3.43, 37.78], [-2.59, 2.72, 36.06], [-2.24, 4.87, 34.11], [2.08, 6.57, 32.54], [-0.29, 3.5, 53.64], [-9.21, 11.13, 52.07], [-0.72, 1.18, 50.19], [2.31, 6.52, 48.51], [4.02, 5.06, 46.67], [-0.67, 1.11, 44.95], [2.22, 6.61, 43.13], [4.09, 4.97, 41.35], [-0.77, 1.19, 39.59], [-12.25, 5.74, 37.78], [3.98, 5.08, 35.99], [-0.69, 1.09, 33.95], [-9.73, 8.87, 32.72], [2.29, 6.59, 53.64], [-11.79, 8.04, 52.07], [1.87, 4.27, 50.19], [-0.28, 3.43, 48.51], [1.44, 1.97, 46.67], [1.91, 4.2, 44.95], [-0.36, 3.51, 43.13], [1.51, 1.88, 41.35], [1.82, 4.29, 39.59], [-9.66, 8.84, 37.78], [1.38, 1.96, 36.03], [1.97, 4.28, 34.27], [-12.41, 5.81, 32.43]], "largest_force_eV_per_A": 0.054}, "notes_on_the_results": {"warnings": ["The slab of Ge₄As₂Te₇ carries a field, by which its levels are put 0.15 eV higher at the interface than in its middle. The values are less sure for that.", "Spin–orbit coupling may close or invert Ge₄As₂Te₇'s gap, so its edges may be out by a few tenths of an eV.", "In r²SCAN's narrower gaps the two crystals' bands overlap, so charge that passes between them may make the offsets too small.", "The comparison with measurements had no search of the whole zone, and took every spin–orbit shift from r²SCAN, so it doesn't test how the edges of Ge₄As₂Te₇ are found here."]}, "run_times": ["structure search with the learned potential PET-MAD and D3 (332 atoms): 1,447 s on 16 vCPUs (AMD EPYC).", "r²SCAN+rVV10 potentials and edges of a bulk crystal in our DFT code, 2 runs (13 to 38 atoms): 8 to 14 s each on 16 vCPUs (AMD EPYC).", "HSE06 band edges of a bulk crystal in our DFT code (38 atoms): 17 s on 60 vCPUs (AMD EPYC).", "HSE06 band edges of a bulk crystal in our DFT code (13 atoms): 43 s on 16 vCPUs (AMD EPYC).", "r²SCAN+rVV10 relaxation of a slab in our DFT code, 7 runs (104 to 332 atoms): 153 to 3,335 s each on 16 vCPUs (Intel Xeon).", "r²SCAN+rVV10 single point of a slab in our DFT code, 3 runs (332 atoms): 573 to 1,286 s each on 60 vCPUs (Intel Xeon).", "r²SCAN+rVV10 single point of a slab in our DFT code, 4 runs (104 to 228 atoms): 264 to 368 s each on 16 vCPUs (AMD EPYC, Intel Xeon).", "HSE06 band edges of In₄Sn₃O₁₂, at listed points and over the zone, in our DFT code (38 atoms): 38 s on 16 vCPUs (AMD EPYC).", "HSE06 band edges of Ge₄As₂Te₇, at listed points and over the zone, in our DFT code (13 atoms): 103 s on 16 vCPUs (AMD EPYC).", "HSE06 band edges of Ge₄As₂Te₇ over the zone, without and with spin–orbit coupling, each started from r²SCAN, in our DFT code (13 atoms): 436 s on 16 vCPUs (Intel Xeon)."]}